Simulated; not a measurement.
{"formula": "Y2Tc2O7", "space_group": "Fd-3m", "property": "effective masses", "method": {"name": "r²SCAN without spin–orbit coupling or phonons, as the bare bands' conductivity masses, averaged over each edge's carriers at 300 K", "program": "The DFT code and BoltzTraP2 26.3.1"}, "notes": ["The distance to the next band is the least at one k-point, among the states within 0.1 eV of the edge.", "The masses are averaged over magnetic domains.", "The moments are held in their order, which a real crystal may have lost at 300 K. Another order, even of nearly the same energy, can halve or double a heavy mass.", "The remaining notes are on the crystal's structure and ground state.", "r²SCAN can choose the wrong magnetic order, or give one to a crystal that really has none."], "caution": "Some of these results are doubtful; see the notes after them.", "structure": {"origin_choice": 2, "cell": {"a": 10.221}, "sites": [["Y", "16c", 0, 0, 0], ["Tc", "16d", 0.5, 0.5, 0.5], ["O", "8a", 0.125, 0.125, 0.125], ["O", "48f", 0.4137, 0.125, 0.125]], "relaxed_in": "r²SCAN", "starting_structure": "a guess, made by putting other elements into another crystal's structure, and relaxing or resizing it with learned potentials"}, "values": {"electron_mass_mₑ": 4.6, "electron_density_of_states_mass_mₑ": 6.5, "effective_density_of_conduction_states_at_300_K_per_cm3": 4.1e+20, "distance_to_the_next_conduction_band_of_its_spin_eV": 0.0, "hole_mass_mₑ": 4.4, "hole_density_of_states_mass_mₑ": 4.5, "effective_density_of_valence_states_at_300_K_per_cm3": 2.4e+20, "distance_to_the_next_valence_band_of_its_spin_eV": 0.0}, "ground_state": {"method": "r²SCAN", "program": "dft", "energy_above_hull_meV_per_atom": 0, "magnetic_order": "antiferromagnetic"}, "notes_on_the_results": {"notes": ["Two bands of one spin meet at the conduction bottom, to within 5 meV.", "The gap of these bands, 1.51 eV, is well under HSE06's, 2.89, so their edges may be other states than the real ones, or have other shapes.", "The magnetic cell is twice as large as the crystal's primitive cell. That folds the bands, so the next band can be the same one, brought from another wavevector.", "The remaining notes are on the crystal's structure and ground state.", "In its magnetic order, a distortion shifts atoms by up to 0.02 Å, which is averaged out in the structure that is given.", "Without a U, the gap in r²SCAN of a compound with moments on an open d shell can be several times too narrow."], "on_the_method": {"known_error": "We have no test on magnets or on bands as narrow as its electrons' and holes', whose masses depend strongly on the functional, and whose real carriers often hop as small polarons."}}, "run_times": {"this_property": ["r²SCAN single point with band energies, 6 runs (44 atoms, 72 k-points, spin-polarised): from 40 s (bands at 18 k-points) to 9.1 min (bands at 320 k-points) on 16 vCPUs (Intel Xeon), summing to 25 min.", "BoltzTraP2, band interpolation and Boltzmann transport (44 atoms, 24 bands, 236 irreducible k-points): 8 s on 4 vCPUs (Intel Xeon).", "Together these used 6.6 vCPU-hours."]}}